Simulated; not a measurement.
{"formula": "FrFe2Te3", "space_group": "Cmcm", "property": "orbital make-up of the electronic states", "method": {"name": "r²SCAN+rVV10, with Löwdin's projections of the states", "program": "our DFT code", "known_error": "In our tests on 61 crystals, our DFT code and VASP agreed within 0.05 eV on a centre and 1 point on a share nine times in ten, but another choice of orbitals often changes a share by 10 to 60% of itself, and typically moves a centre by 0.1 eV, or by 0.3 for an early metal's d and 0.7 for a metal's p."}, "notes": ["Our DFT code projects the states on free atoms' orbitals, made orthogonal by Löwdin's method, and our own script averages over energy, so counts and shares are approximate.", "A shell's centre is the mean energy of the middle 80% of its filled states, over all its element's atoms, and its marks are the means around their 10% and 90% points. Its count includes its share of the bonds, so a formally empty shell has one too.", "Energies are from the valence-band top, and states are counted down to −12 eV, or −17 for Te 5s and Te 5p. A shell may have gaps between its marks, so its centre is a mean and needn't be a level. Weight in a distant band can pull a mark far out, and the centre too.", "The shares of the highest filled and the lowest empty state are means over any states that are degenerate with them. Those within 0.3 eV can differ, since a flatter band nearby can outweigh that state.", "The rest of the states lies in shells that aren't named, such as most elements' outer s, or in no orbital, as between the atoms. Most metals' empty p shells aren't projected on, so their neighbours' counts and shares take in part of that weight.", "These states are calculated without spin–orbit coupling, which would split Te 5p.", "The remaining notes are on the crystal's structure and ground state.", "Nearly all the compounds of Fr from which the hull is built are copies of like elements' compounds, so a missing competing phase is likelier than usual.", "r²SCAN's large moments can open a gap in a chalcogenide or pnictide of Fe, Co or Ni that is really a metal, as FeSe is, though a real gap may also be over twice as wide.", "r²SCAN+rVV10 can choose the wrong magnetic order, or give one to a crystal that really has none."], "values": {"filled_shells": {"Fe 3d": {"electrons_per_atom": 6.5, "centre_eV": -3.17, "lower_mark_eV": -4.5, "upper_mark_eV": -0.8}, "Te 5s": {"electrons_per_atom": 1.9, "centre_eV": -10.83, "lower_mark_eV": -11.8, "upper_mark_eV": -8.0}, "Te 5p": {"electrons_per_atom": 4.7, "centre_eV": -2.22, "lower_mark_eV": -4.4, "upper_mark_eV": -0.5}}, "shares_within_0.3_eV_of_the_valence_band_top_percent": {"Te 5p": 73, "Fe 3d": 23, "the rest": 4}, "shares_within_0.3_eV_of_the_conduction_band_bottom_percent": {"Fe 3d": 71, "Te 5p": 21, "Te 5s": 1, "the rest": 7}, "shares_of_the_highest_filled_state_percent": {"Te 5p": 85, "Fe 3d": 12, "the rest": 3}, "shares_of_the_lowest_empty_state_percent": {"Fe 3d": 66, "Te 5p": 23, "Te 5s": 2, "the rest": 9}}, "structure": {"cell": {"a": 10.445, "b": 12.636, "c": 6.082}, "sites": [["Fr", "4c", 0, 0.1534, 0.25], ["Fe", "8e", 0.37, 0, 0], ["Te", "4c", 0, 0.63, 0.25], ["Te", "8g", 0.2344, 0.8832, 0.25]], "relaxed_in": "r²SCAN+rVV10", "starting_structure": "a guess, made by putting other elements into another crystal's structure, with its cell estimated from like compounds, by learned potentials and a fit to DFT's volumes"}, "ground_state": {"method": "r²SCAN+rVV10", "program": "our DFT code", "energy_above_hull_meV_per_atom": 0, "magnetic_order": "antiferromagnetic"}, "run_times": {"this_property": ["Our DFT code, r²SCAN+rVV10 single point with density of states (24 atoms, 60 k-points, 252-point k-mesh for the density of states, spin-polarised): 5.0 min on 16 vCPUs (Intel Xeon)."]}}